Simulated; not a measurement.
{"series": "Adsorption of NH3 on AlN(0001)", "what_changes": "how the surface is ended", "about": "These values are gathered from the members' own records, and the series may have further members that aren't given here. A pair of members is compared in the methods that have both. The methods disagree on it if two put it in opposite orders, each by more than any stated margin, and it's otherwise too close to tell if one is within that margin. Signs are counted likewise. A percentage is null where the mean size is within the margin. Agreement between methods doesn't show that they're right.", "quantities": [{"quantity": "adsorption energy, in eV", "methods_and_checks": ["Plane-wave PAW DFT, with one adsorbate in a periodic slab's cell. A learned potential proposed the poses, r²SCAN+rVV10 relaxed the best, and the other functionals took its lowest structure, which they relaxed again on metals and left as it was elsewhere, so another form may be lower in them. Each value is for the lowest structure found in which the adsorbate stays whole, counted from the clean slab and the free adsorbate, and is negative for binding. A member that reacted in every start, or in effect in its lowest structure, is missing. Reactions weren't searched for and no barrier was calculated, so a member with no remark on a lower product may be only metastable too. Members can also differ in their cell, as each one's coverage shows, and unlike surfaces in their slab's thickness and in how fully they're ended."], "members": [{"member": "AlN(0001), with three F for every four top Al atoms", "note": "1.0 per nm²; N bonded to the surface's Al at 1.95 Å, hydrogen-bonded, with 4 Al–F bonds of the slab opened; its class is unchecked against measurements", "r²SCAN+rVV10": -2.81, "rev-vdW-DF2": -2.52, "RPBE-D3": -2.62, "HSE06-D3": -2.85, "ωB97M-V": -2.65}, {"member": "AlN(0001), with NH₂ on three in four of the top Al atoms and NH₃ on the rest", "note": "1.0 per nm²; hydrogen-bonded; its class is unchecked against measurements", "r²SCAN+rVV10": -0.26, "rev-vdW-DF2": -0.24, "RPBE-D3": -0.22, "HSE06-D3": -0.25, "ωB97M-V": -0.24}, {"member": "AlN(0001), with OH on three in four of the top Al atoms and H₂O on the rest", "note": "1.0 per nm²; hydrogen-bonded; counted from a metastable form of the clean slab; the search also met a lower product of a reaction, at -0.88 eV in r²SCAN+rVV10; its class is unchecked against measurements", "r²SCAN+rVV10": -0.48, "rev-vdW-DF2": -0.48, "RPBE-D3": -0.43, "HSE06-D3": -0.48, "ωB97M-V": -0.4}], "agreement": {"margin": 0.05, "all methods": {"on_each_member's_sign": {"agree": 3, "disagree": 0}, "on_each_pair's_order": {"agree": 3, "disagree": 0}}, "rev-vdW-DF2 against r²SCAN+rVV10": {"on_each_member's_sign": {"agree": 3, "disagree": 0}, "on_each_pair's_order": {"agree": 3, "disagree": 0}, "mean_difference": 0.103, "mean_absolute_difference_as_percent_of_the_mean_size": 8.7, "mean_absolute_difference_in_changes_between_members_as_percent_of_their_mean_size": 11.4}, "RPBE-D3 against r²SCAN+rVV10": {"on_each_member's_sign": {"agree": 3, "disagree": 0}, "on_each_pair's_order": {"agree": 3, "disagree": 0}, "mean_difference": 0.0933, "mean_absolute_difference_as_percent_of_the_mean_size": 7.9, "mean_absolute_difference_in_changes_between_members_as_percent_of_their_mean_size": 5.9}, "HSE06-D3 against r²SCAN+rVV10": {"on_each_member's_sign": {"agree": 3, "disagree": 0}, "on_each_pair's_order": {"agree": 3, "disagree": 0}, "mean_difference": -0.01, "mean_absolute_difference_as_percent_of_the_mean_size": 1.4, "mean_absolute_difference_in_changes_between_members_as_percent_of_their_mean_size": 2.0}, "ωB97M-V against r²SCAN+rVV10": {"on_each_member's_sign": {"agree": 3, "disagree": 0}, "on_each_pair's_order": {"agree": 3, "disagree": 0}, "mean_difference": 0.0867, "mean_absolute_difference_as_percent_of_the_mean_size": 7.3, "mean_absolute_difference_in_changes_between_members_as_percent_of_their_mean_size": 5.5}}}]}